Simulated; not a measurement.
{"formula": "La3Pd4Ga4", "space_group": "Immm", "property": "orbital make-up of the electronic states", "method": {"name": "r²SCAN, with Löwdin's projections of the states", "program": "our DFT code", "known_error": "In our tests on 61 crystals, our DFT code and VASP agreed within 0.05 eV on a centre and 1 point on a share nine times in ten, but another choice of orbitals often changes a share by 10 to 60% of itself, and typically moves a centre by 0.1 eV, or by 0.3 for an early metal's d and 0.7 for a metal's p."}, "notes": ["Our DFT code projects the states on free atoms' orbitals, made orthogonal by Löwdin's method, and our own script averages over energy, so counts and shares are approximate.", "A shell's centre is the mean energy of the middle 80% of its filled states, over all its element's atoms, and its marks are the means around their 10% and 90% points. Its count includes its share of the bonds, so a formally empty shell has one too.", "Energies are from the Fermi level, and states are counted down to −12 eV, or −17 for La 5d, Ga 4s and Ga 4p. A shell may have gaps between its marks, so its centre is a mean and needn't be a level. Weight in a distant band can pull a mark far out, and the centre too.", "Densities of states are of both spins, and are converged to about 5%, except beside narrow peaks and in dips. Those at the Fermi level are averaged over about 0.1 eV, so beside a steep edge they take in its tail.", "The rest of the states lies in shells that aren't named, such as most elements' outer s, or in no orbital, as between the atoms. Most metals' empty p shells aren't projected on, so their neighbours' counts and shares take in part of that weight.", "The d shell of La is wide enough to take in part of the neighbours' states, so its weight in the filled states and at the Fermi level can be too high.", "The f shell of La is empty in the free atom, so its count is mixed in from other states, and its weight in the filled states and at the Fermi level depends much on the projection."], "caution": "The crystal's structure or ground state is in some doubt; see the notes after the results.", "values": {"filled_shells": {"La 5d": {"electrons_per_atom": 2.1, "centre_eV": -2.64, "lower_mark_eV": -6.1, "upper_mark_eV": -0.3}, "La 4f": {"electrons_per_atom": 0.2, "centre_eV": -2.04, "lower_mark_eV": -4.3, "upper_mark_eV": -0.3}, "Pd 4d": {"electrons_per_atom": 9.2, "centre_eV": -3.52, "lower_mark_eV": -4.5, "upper_mark_eV": -2.5}, "Ga 4s": {"electrons_per_atom": 1.1, "centre_eV": -6.43, "lower_mark_eV": -8.4, "upper_mark_eV": -1.9}, "Ga 4p": {"electrons_per_atom": 2.0, "centre_eV": -2.63, "lower_mark_eV": -5.9, "upper_mark_eV": -0.5}}, "states_at_the_fermi_level_per_eV_per_atom": 0.49, "mean_states_per_eV_per_atom_in_ranges_from_the_fermi_level": {"−1.5 to 0 eV": 0.46, "−0.3 to 0 eV": 0.44, "0 to 0.3 eV": 0.51, "0 to 1.5 eV": 0.58}, "shares_at_the_fermi_level_percent": {"La 5d": 44, "Ga 4p": 28, "Pd 4d": 10, "La 4f": 5, "Ga 4s": 3, "the rest": 10}, "states_at_the_fermi_level_per_eV_per_atom_of_its_element": {"La 5d": 0.8, "La 4f": 0.085, "Pd 4d": 0.13, "Ga 4s": 0.035, "Ga 4p": 0.39}}, "structure": {"cell": {"a": 4.303, "b": 7.28, "c": 14.435}, "sites": [["La", "2a", 0, 0, 0], ["La", "4j", 0.5, 0, 0.3723], ["Pd", "4h", 0, 0.2041, 0.5], ["Pd", "4i", 0, 0, 0.2134], ["Ga", "8l", 0, 0.3087, 0.3261]], "relaxed_in": "r²SCAN", "starting_structure": "a guess, made by putting other elements into another crystal's structure, and relaxing or resizing it with learned potentials"}, "ground_state": {"method": "r²SCAN", "program": "our DFT code", "energy_above_hull_meV_per_atom": 0, "magnetic_order": "none"}, "notes_on_the_results": {"notes": ["Within 1.5 eV of the Fermi level the density of states, per eV and atom and averaged over about 0.1 eV, is highest (0.74) at +0.80 eV. It stays above half of that from −1.88 to +1.23 eV, which reaches beyond those 1.5 eV. Within 1.5 eV of the Fermi level it is lowest (0.31) at +1.30 eV.", "The remaining notes are on the crystal's structure and ground state.", "Learned potentials relaxed some other structures of this formula and put them higher, and DFT didn't calculate them, so one may still be lower."]}, "run_times": {"this_property": ["Our DFT code, r²SCAN single point with density of states (11 atoms, 9×9×9 k-mesh, 16×16×16 k-mesh for the density of states): 75 s on 16 vCPUs (AMD EPYC)."]}}